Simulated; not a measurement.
{"material": "amorphous Si₆₄Ta₂₇Ti₉ oxynitride with 22% N", "family": "silicate, aluminate and oxynitride glasses", "design": {"Al": 0, "Mg": 0, "Sr": 0, "La": 0, "Y": 0, "Sc": 0, "Ta": 27, "Ti": 9, "nitrogen": 22}, "nominal_atomic_percent": {"Si": 21.89, "Ta": 9.24, "Ti": 3.08, "O": 51.32, "N": 14.47}, "method": "One small cell of this glass, which a learned potential quenched from the melt. r²SCAN in the DFT code relaxed the atoms without spin, in a cell whose volume the potential had set, and HSE06 was run on the result. A gap lies between a cell's highest filled and lowest empty levels at Γ, so tail and defect states count. The formation energy is from the elements' crystals and O₂ and N₂ molecules, with no correction. The quench is many orders of magnitude faster than any real melt's, and the glass has no hydrogen or pores, so a deposited film may be denser or lighter. This composition may crystallise, unmix or lose nitrogen when it is really melted.", "check_against_measurements": "None of these values has been checked against measurements.", "atoms_in_the_cell": {"N": 11, "O": 39, "Si": 17, "Ta": 7, "Ti": 2}, "shows_crystalline_order": false, "formation_energy_ev_per_atom": -2.435, "r2scan_gap_ev": 1.995, "hse06_gap_ev": 2.958, "relaxation": {"converged": true, "steps": 7, "energy_change_ev": -0.27, "largest_force_left_ev_per_angstrom": 0.057}, "structure_from_the_learned_potential": {"cubic_cell_side_angstrom": 10.341, "positions_angstrom": {"N": [[8.817, 9.27, 7.908], [3.684, 3.864, 0.959], [3.706, 6.88, 5.55], [5.87, 1.604, 7.409], [6.098, 6.091, 5.451], [5.168, 8.52, 4.164], [1.372, 6.381, 0.294], [2.83, 10.141, 3.331], [9.909, 0.41, 2.719], [9.736, 4.414, 4.194], [1.188, 8.818, 1.094]], "O": [[3.423, 1.579, 5.978], [2.982, 2.258, 8.653], [2.691, 2.625, 3.305], [1.67, 8.073, 4.735], [5.337, 1.523, 0.12], [0.629, 3.941, 9.486], [7.657, 9.567, 3.343], [8.588, 7.699, 10.088], [8.971, 5.769, 6.195], [9.58, 2.933, 1.798], [9.577, 8.007, 2.665], [5.718, 9.964, 1.806], [0.132, 3.63, 6.814], [3.93, 5.08, 3.645], [5.053, 2.91, 3.123], [7.527, 2.116, 3.045], [9.546, 9.175, 5.083], [7.042, 4.744, 3.266], [3.364, 8.049, 9.72], [4.295, 4.155, 6.123], [6.388, 3.643, 1.039], [4.331, 8.829, 7.315], [1.298, 4.39, 2.12], [7.053, 9.101, 5.857], [5.558, 0.698, 4.22], [7.921, 0.92, 0.851], [5.092, 3.744, 8.96], [8.537, 0.911, 6.087], [2.339, 10.085, 8.557], [6.642, 7.573, 7.995], [8.604, 2.948, 8.493], [9.428, 5.564, 1.649], [6.669, 9.542, 9.723], [7.241, 3.523, 5.809], [1.967, 7.731, 7.453], [1.3, 5.68, 5.878], [3.321, 7.457, 1.982], [0.484, 1.575, 8.465], [1.79, 1.201, 0.418]], "Si": [[2.068, 7.075, 5.978], [10.232, 3.08, 8.322], [8.753, 1.579, 2.101], [1.89, 1.165, 9.107], [6.077, 9.725, 3.392], [8.56, 9.61, 6.339], [6.42, 0.333, 0.5], [10.256, 4.856, 5.729], [7.696, 8.538, 8.868], [4.529, 5.447, 5.16], [3.029, 8.68, 8.253], [5.094, 3.176, 0.141], [9.224, 9.343, 3.524], [3.67, 3.787, 2.672], [2.402, 7.686, 0.632], [6.58, 3.364, 2.626], [10.047, 4.324, 2.56]], "Ta": [[7.589, 2.193, 7.033], [1.397, 0.137, 1.94], [4.374, 2.733, 7.423], [5.693, 7.882, 6.289], [3.781, 1.308, 4.204], [3.35, 8.183, 3.73], [9.941, 7.244, 0.958]], "Ti": [[1.846, 4.551, 0.398], [7.699, 5.098, 4.979]]}}, "structure_relaxed_by_dft": {"cubic_cell_side_angstrom": 10.341, "positions_angstrom": {"N": [[8.845, 9.28, 7.927], [3.664, 3.869, 0.966], [3.719, 6.888, 5.551], [5.892, 1.665, 7.414], [6.13, 6.107, 5.464], [5.139, 8.537, 4.173], [1.369, 6.402, 0.333], [2.815, 10.175, 3.304], [9.896, 0.38, 2.701], [9.743, 4.467, 4.174], [1.179, 8.82, 1.116]], "O": [[3.455, 1.571, 5.954], [2.979, 2.204, 8.618], [2.691, 2.696, 3.372], [1.693, 8.067, 4.772], [5.344, 1.545, 0.077], [0.681, 3.944, 9.444], [7.622, 9.561, 3.321], [8.604, 7.709, 10.102], [8.994, 5.729, 6.212], [9.572, 2.896, 1.783], [9.541, 7.981, 2.683], [5.677, 10.018, 1.802], [0.134, 3.594, 6.782], [3.962, 5.107, 3.632], [5.048, 2.89, 3.119], [7.523, 2.105, 3.043], [9.524, 9.144, 5.091], [7.082, 4.719, 3.273], [3.373, 8.041, 9.736], [4.318, 4.168, 6.128], [6.373, 3.649, 1.04], [4.332, 8.845, 7.344], [1.275, 4.332, 2.078], [7.059, 9.082, 5.882], [5.562, 0.701, 4.242], [7.909, 0.925, 0.83], [5.016, 3.775, 8.971], [8.514, 0.911, 6.063], [2.273, 10.033, 8.579], [6.668, 7.583, 7.998], [8.615, 2.95, 8.46], [9.419, 5.518, 1.6], [6.673, 9.539, 9.727], [7.278, 3.546, 5.757], [1.968, 7.683, 7.492], [1.327, 5.662, 5.888], [3.352, 7.488, 1.982], [0.459, 1.565, 8.471], [1.783, 1.199, 0.418]], "Si": [[2.083, 7.064, 6.003], [10.24, 3.078, 8.306], [8.721, 1.553, 2.088], [1.873, 1.136, 9.094], [6.039, 9.742, 3.375], [8.56, 9.61, 6.361], [6.402, 0.341, 0.485], [10.284, 4.846, 5.72], [7.72, 8.556, 8.877], [4.561, 5.466, 5.155], [3.025, 8.655, 8.26], [5.08, 3.193, 0.143], [9.185, 9.323, 3.531], [3.683, 3.808, 2.679], [2.422, 7.689, 0.65], [6.587, 3.365, 2.625], [10.028, 4.283, 2.556]], "Ta": [[7.616, 2.23, 6.991], [1.366, 0.144, 1.931], [4.384, 2.747, 7.425], [5.714, 7.875, 6.343], [3.795, 1.34, 4.188], [3.344, 8.197, 3.737], [9.915, 7.209, 0.988]], "Ti": [[1.834, 4.548, 0.39], [7.728, 5.138, 4.997]]}}, "run_times": ["a learned potential's quench at 7 K/ps in LAMMPS, 4 melts to a run, 4 runs (398 to 403 atoms): 2,682 to 3,798 s each on 4 vCPUs (AMD EPYC, Intel Xeon).", "a learned potential's quench of 6 small cells in LAMMPS (82 atoms): 193 s on 4 vCPUs (AMD EPYC).", "r²SCAN relaxation, 6 runs (76 to 82 atoms): 38 to 126 s each on 16 vCPUs (AMD EPYC, Intel Xeon).", "r²SCAN single point, 6 runs (76 to 82 atoms): 7 to 18 s each on 16 vCPUs (AMD EPYC, Intel Xeon).", "HSE06 single point, 6 runs (76 to 82 atoms): 14 to 21 s each on 16 vCPUs (AMD EPYC, Intel Xeon)."]}